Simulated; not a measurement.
{"material": "P2₁/c Ag₂SiS₃(10-1) on R-3m Al₄C₃(0001)", "family": "junctions of semiconductors and insulators", "design": {"substrate": "Al4C3", "film": "Ag2SiS3", "fit": 1}, "method": "One abrupt interface between two stoichiometric slabs in vacuum, at 0 K, with the film strained to the substrate. Indices are on the axes of each space group's standard setting. Each crystal was relaxed beforehand in r²SCAN+rVV10 in VASP. The learned potential PET-MAD ranked its faces and endings, and with D3 chose the arrangement, and but for magnetic metals and some other magnets set the film's thinning and inner displacements and each slab's far face, which DFT holds as they are. r²SCAN+rVV10 in our DFT code (PAW, 480 eV, dipole correction) relaxed up to 6 Å on each side of the interface, and the same atoms of each slab alone, for up to three pairs of endings. The values are those of the pair with the highest work of separation less the cost of its two cuts, which is the potential's less what the bare slabs gain in DFT. Band edges are those of the unstrained bulk crystals in HSE06, plus any spin–orbit shift from r²SCAN in VASP, lined up by the atoms' potentials in each slab's middle, and followed to the interface along any field there.", "check_against_measurements": {"summary": "The valence offsets were compared with published measurements on 103 pairs, whatever face was measured, and the conduction offsets on 40, many of them derived from measured gaps. They were 0.91 and 0.93 eV off (root mean square). Half of the valence offsets were within 0.38 eV, but 19 missed by over 1 eV, and the worst by 3.9 eV. Sorted afterwards, those with a face that is said to be made neutral by a partly filled plane, or with a warning of a field, did no better than predicting no change, and those with a gap of over 6 eV were about 1.2 eV off. The work and the dipole are unchecked. About a fifth of the library was added after this comparison: most of its magnets, ordered alloys and semimetals, every crystal of over 24 atoms, and those with Pr, Nd or a noble gas.", "properties": {"valence offset": {"bar": "missed, with a mean error in a change of 0.92 eV, against a bar of 0.35 and 1.76 for predicting no change", "least_change_taken_as_resolved": "0.95 eV"}, "conduction offset": {"bar": "missed, with a mean error in a change of 0.70 eV, against a bar of 0.35 and 1.42 for predicting no change", "least_change_taken_as_resolved": "0.95 eV"}}}, "known_limit": "Our DFT code often warns that a k-mesh, which is shifted off Γ, lacks the crystal's symmetry. For 107 bulk crystals with that warning, the HSE06 gaps were within 0.1 eV of VASP's. Its effect on the slabs is untested.", "warnings": ["Nothing tests how far the two crystals would react in time, or whether this interface could be grown. Other faces, endings or oxygen contents can give very different values."], "caution": "Some of these results are doubtful; see the notes after them.", "substrate": {"formula": "Al4C3", "space_group": "R-3m", "lattice_lengths_A": [3.33, 3.33, 24.898], "face": "(0001)", "cells_in_the_ending": 1, "outer_planes_before_relaxing": "Al, C at 0.3 Å, Al at 2.2 Å", "on_the_relaxed_bare_face": "each element's outermost atom lies at a depth of 0.0 Å for Al and 0.2 Å for C", "hse06_gap_eV": 2.14, "r2scan_rvv10_gap_without_spin_orbit_coupling_eV": 1.67, "spin_orbit_coupling_included": false, "bare_ionisation_energy_eV": 4.65, "bare_electron_affinity_eV": 2.51}, "film": {"formula": "Ag2SiS3", "space_group": "P2_1/c", "lattice_lengths_A": [6.587, 6.612, 13.043], "face": "(10-1)", "cells_in_the_ending": 1, "outer_planes_before_relaxing": "Ag, S₂ at 0.7 Å, SiS at 1.4 Å, Ag₂ at 2.5 Å (the cut goes through a plane of S₃, and leaves it partly filled, with S₂)", "on_the_relaxed_bare_face": "each element's outermost atom lies at a depth of 0.0 Å for S, 0.1 Å for Ag and 0.8 Å for Si", "note": "The lattice lengths are the unstrained crystal's, and the bare levels the strained film's.", "hse06_gap_eV": 2.51, "r2scan_rvv10_gap_without_spin_orbit_coupling_eV": 1.82, "spin_orbit_coupling_included": true, "bare_ionisation_energy_eV": 6.55, "bare_electron_affinity_eV": 4.05}, "fit": "1 cell of Ag₂SiS₃(10-1) on 8 of Al₄C₃(0001), with [010] along [1-210], in 76.8 Å² and 240 atoms; the film is strained by +0.8% and +0.0% in the plane and −0.3% along its normal", "values": {"valence_offset_eV": -1.67, "conduction_offset_eV": -1.31, "work_of_separation_J_per_m2": 0.41, "shortest_distance_across_A": 2.31, "interface_dipole_eV": 0.23, "alignment": "staggered (type II), with the lower conduction edge in Ag₂SiS₃ and the higher valence edge in Al₄C₃"}, "standard_errors": {}, "definitions": {"valence_offset_eV": "The film's valence edge less the substrate's.", "conduction_offset_eV": "The film's conduction edge less the substrate's.", "work_of_separation_J_per_m2": "The energy to part the interface into two relaxed slabs, with the film still strained.", "shortest_distance_across_A": "The shortest distance between an atom of the substrate and one of the film.", "interface_dipole_eV": "How far joining raises the film's levels against the substrate's, from where a common vacuum level puts them."}, "search": ["the learned potential PET-MAD, with D3's dispersion, relaxed 32 placings, and has a work of separation of 0.44 J/m² for this one", "Al₄C₃ ends, before relaxing and in one cell of its face, in Al, C at 0.3 Å, Al at 2.2 Å", "Ag₂SiS₃ ends, before relaxing and in one cell of its face, in Ag, S₂ at 0.7 Å, SiS at 1.4 Å, Ag₂ at 2.5 Å (the cut goes through a plane of S₃, and leaves it partly filled, with S₂)"], "other_endings": [], "bonding": "shortest distance across 2.31 Å (Ag–C, the film's atom first); contacts within 1.17 times their covalent radii and 0.7 Å of both atoms' shortest: Ag–C 1.3 per nm² at 2.31 Å, Ag–Al 2.6 per nm² at 2.66–2.75 Å", "structure": {"cell_A": [[6.661, 0.0, 0.0], [0.0, 11.537, 0.0], [0.0, 0.0, 60.48]], "symbols": "Al C Al C Al C Al Al C Al C Al C Al Al C Al C Al C Al Al C Al C Al C Al Al C Al C Al C Al Al C Al C Al C Al Al C Al C Al C Al Al C Al C Al C Al Al C Al C Al C Al Al C Al C Al C Al Al C Al C Al C Al Al C Al C Al C Al Al C Al C Al C Al Al C Al C Al C Al Al C Al C Al C Al Al C Al C Al C Al Al C Al C Al C Al Al C Al C Al C Al Al C Al C Al C Al Al C Al C Al C Al Al C Al C Al C Al Al C Al C Al C Al Al C Al C Al C Al Al C Al C Al C Al Ag S S S Si Ag Ag Ag Si S S S S S S Si Ag Ag Ag Ag Si S S S S S S Si Ag Ag Ag Ag Si S S S S S S Si Ag Ag Ag Ag Si S S S S S S Si Ag Ag Ag Ag Si S S S S S S Si Ag Ag Ag Si S S S Ag", "substrate_atoms": 168, "positions_from_the_learned_potential_A": [[6.66, 1.92, 7.38], [6.66, 11.53, 7.61], [0.0, 11.53, 9.56], [6.66, 1.92, 10.56], [1.67, 0.96, 11.54], [1.67, 0.96, 13.45], [6.66, 1.92, 13.79], [1.67, 0.96, 15.61], [0.0, 1.92, 15.95], [0.0, 1.92, 17.86], [1.67, 0.96, 18.85], [1.67, 2.88, 19.84], [1.67, 2.88, 21.75], [1.67, 0.96, 22.09], [3.33, 0.0, 23.91], [1.67, 0.96, 24.25], [1.66, 0.96, 26.15], [0.0, 0.0, 27.13], [6.66, 1.93, 28.14], [6.65, 1.93, 30.08], [4.99, 2.89, 30.3], [3.33, 1.92, 7.38], [3.33, 11.53, 7.61], [3.33, 11.53, 9.56], [3.33, 1.92, 10.56], [5.0, 0.96, 11.54], [5.0, 0.96, 13.45], [3.33, 1.92, 13.79], [5.0, 0.96, 15.61], [3.33, 1.92, 15.95], [3.33, 1.92, 17.86], [5.0, 0.96, 18.85], [5.0, 2.88, 19.84], [5.0, 2.88, 21.75], [5.0, 0.96, 22.09], [6.66, 0.0, 23.91], [5.0, 0.96, 24.25], [4.99, 0.97, 26.15], [3.32, 0.01, 27.13], [3.32, 1.94, 28.14], [3.31, 1.94, 30.08], [1.65, 2.9, 30.32], [1.66, 4.8, 7.38], [1.66, 2.88, 7.61], [1.67, 2.88, 9.56], [1.67, 4.8, 10.56], [3.33, 3.84, 11.54], [3.33, 3.85, 13.45], [1.67, 4.81, 13.79], [3.33, 3.85, 15.61], [1.67, 4.81, 15.95], [1.67, 4.81, 17.86], [3.33, 3.85, 18.85], [3.33, 5.77, 19.84], [3.33, 5.77, 21.75], [3.33, 3.85, 22.09], [5.0, 2.88, 23.91], [3.33, 3.85, 24.25], [3.32, 3.86, 26.16], [1.66, 2.89, 27.13], [1.61, 4.82, 28.15], [1.61, 4.82, 30.08], [6.62, 5.79, 30.51], [6.66, 7.69, 7.38], [6.66, 5.76, 7.61], [0.0, 5.76, 9.56], [6.66, 7.69, 10.56], [1.67, 6.73, 11.54], [1.67, 6.73, 13.45], [6.66, 7.69, 13.79], [1.67, 6.73, 15.61], [0.0, 7.69, 15.95], [0.0, 7.69, 17.86], [1.67, 6.73, 18.85], [1.67, 8.65, 19.84], [1.67, 8.65, 21.75], [1.67, 6.73, 22.09], [3.33, 5.77, 23.91], [1.67, 6.73, 24.25], [1.68, 6.74, 26.16], [6.66, 5.78, 27.12], [6.66, 7.67, 28.17], [0.01, 7.7, 30.08], [5.07, 8.73, 30.45], [4.99, 4.8, 7.38], [4.99, 2.88, 7.61], [5.0, 2.88, 9.56], [5.0, 4.8, 10.56], [0.0, 3.84, 11.54], [6.66, 3.85, 13.45], [5.0, 4.81, 13.79], [6.66, 3.85, 15.61], [5.0, 4.81, 15.95], [5.0, 4.81, 17.86], [6.66, 3.85, 18.85], [6.66, 5.77, 19.84], [6.66, 5.77, 21.75], [6.66, 3.85, 22.09], [1.67, 2.88, 23.91], [0.0, 3.85, 24.25], [6.66, 3.85, 26.15], [4.99, 2.88, 27.13], [5.02, 4.81, 28.13], [4.99, 4.8, 30.04], [3.3, 5.7, 30.25], [3.33, 7.69, 7.38], [3.33, 5.76, 7.61], [3.33, 5.76, 9.56], [3.33, 7.69, 10.56], [5.0, 6.73, 11.54], [5.0, 6.73, 13.45], [3.33, 7.69, 13.79], [5.0, 6.73, 15.61], [3.33, 7.69, 15.95], [3.33, 7.69, 17.86], [5.0, 6.73, 18.85], [5.0, 8.65, 19.84], [5.0, 8.65, 21.75], [5.0, 6.73, 22.09], [6.66, 5.77, 23.91], [5.0, 6.73, 24.25], [5.0, 6.74, 26.16], [3.33, 5.78, 27.16], [3.38, 7.69, 28.18], [3.37, 7.7, 30.15], [1.66, 8.67, 30.31], [1.66, 10.57, 7.38], [1.66, 8.65, 7.61], [1.67, 8.65, 9.56], [1.67, 10.57, 10.56], [3.33, 9.61, 11.54], [3.33, 9.61, 13.45], [1.67, 10.58, 13.79], [3.33, 9.61, 15.61], [1.67, 10.58, 15.95], [1.67, 10.58, 17.86], [3.33, 9.61, 18.85], [3.33, 11.54, 19.84], [3.33, 11.54, 21.75], [3.33, 9.61, 22.09], [5.0, 8.65, 23.91], [3.33, 9.61, 24.25], [3.33, 9.61, 26.16], [1.68, 8.65, 27.16], [1.67, 10.58, 28.14], [1.67, 10.59, 30.08], [6.66, 0.01, 30.3], [4.99, 10.57, 7.38], [4.99, 8.65, 7.61], [5.0, 8.65, 9.56], [5.0, 10.57, 10.56], [0.0, 9.61, 11.54], [6.66, 9.61, 13.45], [5.0, 10.58, 13.79], [6.66, 9.61, 15.61], [5.0, 10.58, 15.95], [5.0, 10.58, 17.86], [6.66, 9.61, 18.85], [6.66, 11.54, 19.84], [6.66, 11.54, 21.75], [6.66, 9.61, 22.09], [1.67, 8.65, 23.91], [0.0, 9.61, 24.25], [0.0, 9.61, 26.16], [5.0, 8.65, 27.14], [4.99, 10.58, 28.12], [4.99, 10.62, 30.03], [3.33, 0.02, 30.3], [0.61, 3.56, 52.97], [2.82, 4.55, 53.03], [2.15, 1.09, 53.1], [5.4, 2.15, 52.42], [3.25, 2.63, 52.3], [1.29, 0.07, 51.04], [1.73, 5.04, 50.7], [5.45, 9.79, 49.96], [5.43, 2.41, 50.27], [3.31, 2.67, 50.07], [2.95, 10.02, 49.89], [3.42, 6.63, 49.71], [6.41, 4.12, 49.51], [6.15, 0.67, 49.31], [0.18, 7.95, 49.08], [2.35, 8.23, 48.96], [1.78, 1.39, 48.55], [4.76, 5.46, 47.93], [4.18, 10.95, 47.75], [0.52, 3.63, 47.12], [0.21, 8.18, 46.89], [2.37, 8.46, 46.77], [2.92, 4.16, 46.57], [2.56, 0.67, 46.34], [5.88, 9.89, 46.21], [6.26, 6.4, 45.98], [5.7, 2.11, 45.78], [3.54, 2.38, 45.66], [3.85, 6.93, 45.43], [1.0, 11.03, 44.67], [1.47, 5.18, 44.61], [5.3, 9.27, 43.84], [5.6, 2.28, 43.61], [3.44, 2.55, 43.49], [2.89, 9.79, 43.3], [3.26, 6.3, 43.06], [6.59, 3.99, 42.93], [6.22, 0.5, 42.7], [0.12, 7.74, 42.5], [2.27, 8.01, 42.38], [1.97, 1.02, 42.15], [4.8, 5.12, 41.38], [4.35, 10.8, 41.33], [0.52, 3.35, 40.56], [0.21, 7.9, 40.33], [2.37, 8.18, 40.21], [2.92, 3.88, 40.01], [2.56, 0.39, 39.78], [5.88, 9.61, 39.65], [6.26, 6.12, 39.42], [5.7, 1.83, 39.22], [3.54, 2.1, 39.1], [3.85, 6.65, 38.87], [0.79, 10.95, 38.27], [1.42, 4.82, 38.09], [5.07, 8.89, 37.47], [5.69, 2.06, 37.03], [3.52, 2.34, 36.9], [2.76, 9.6, 36.78], [3.05, 6.14, 36.46], [0.13, 3.63, 36.27], [6.29, 0.29, 36.06], [6.59, 7.58, 35.98], [2.07, 7.86, 35.79], [2.16, 0.48, 36.04], [5.05, 5.17, 35.4], [4.48, 10.35, 35.05], [6.58, 7.7, 33.79], [2.02, 8.21, 33.66], [5.45, 9.29, 33.02], [6.03, 5.84, 33.01], [3.88, 7.13, 32.37]], "relaxed_positions_A": [[6.66, 1.92, 7.38], [6.66, 11.53, 7.61], [0.0, 11.53, 9.56], [6.66, 1.92, 10.56], [1.67, 0.96, 11.54], [1.67, 0.96, 13.45], [6.66, 1.92, 13.79], [1.67, 0.96, 15.61], [0.0, 1.92, 15.95], [0.0, 1.92, 17.86], [1.67, 0.96, 18.85], [1.67, 2.88, 19.84], [1.67, 2.88, 21.75], [1.67, 0.96, 22.09], [3.33, 0.0, 23.91], [1.67, 0.96, 24.25], [1.67, 0.96, 26.16], [0.01, -0.0, 27.14], [6.66, 1.92, 28.15], [6.66, 1.92, 30.09], [5.0, 2.88, 30.3], [3.33, 1.92, 7.38], [3.33, 11.53, 7.61], [3.33, 11.53, 9.56], [3.33, 1.92, 10.56], [5.0, 0.96, 11.54], [5.0, 0.96, 13.45], [3.33, 1.92, 13.79], [5.0, 0.96, 15.61], [3.33, 1.92, 15.95], [3.33, 1.92, 17.86], [5.0, 0.96, 18.85], [5.0, 2.88, 19.84], [5.0, 2.88, 21.75], [5.0, 0.96, 22.09], [6.66, 0.0, 23.91], [5.0, 0.96, 24.25], [5.0, 0.97, 26.15], [3.33, 0.0, 27.14], [3.33, 1.93, 28.15], [3.32, 1.93, 30.09], [1.66, 2.89, 30.32], [1.66, 4.8, 7.38], [1.66, 2.88, 7.61], [1.67, 2.88, 9.56], [1.67, 4.8, 10.56], [3.33, 3.84, 11.54], [3.33, 3.85, 13.45], [1.67, 4.81, 13.79], [3.33, 3.85, 15.61], [1.67, 4.81, 15.95], [1.67, 4.81, 17.86], [3.33, 3.85, 18.85], [3.33, 5.77, 19.84], [3.33, 5.77, 21.75], [3.33, 3.85, 22.09], [5.0, 2.88, 23.91], [3.33, 3.85, 24.25], [3.33, 3.85, 26.16], [1.66, 2.88, 27.15], [1.63, 4.81, 28.16], [1.63, 4.81, 30.09], [6.63, 5.77, 30.45], [6.66, 7.69, 7.38], [6.66, 5.76, 7.61], [0.0, 5.76, 9.56], [6.66, 7.69, 10.56], [1.67, 6.73, 11.54], [1.67, 6.73, 13.45], [6.66, 7.69, 13.79], [1.67, 6.73, 15.61], [0.0, 7.69, 15.95], [0.0, 7.69, 17.86], [1.67, 6.73, 18.85], [1.67, 8.65, 19.84], [1.67, 8.65, 21.75], [1.67, 6.73, 22.09], [3.33, 5.77, 23.91], [1.67, 6.73, 24.25], [1.68, 6.73, 26.16], [6.66, 5.77, 27.13], [6.67, 7.67, 28.16], [0.02, 7.69, 30.08], [5.07, 8.72, 30.35], [4.99, 4.8, 7.38], [4.99, 2.88, 7.61], [5.0, 2.88, 9.56], [5.0, 4.8, 10.56], [0.0, 3.84, 11.54], [6.66, 3.85, 13.45], [5.0, 4.81, 13.79], [6.66, 3.85, 15.61], [5.0, 4.81, 15.95], [5.0, 4.81, 17.86], [6.66, 3.85, 18.85], [6.66, 5.77, 19.84], [6.66, 5.77, 21.75], [6.66, 3.85, 22.09], [1.67, 2.88, 23.91], [0.0, 3.85, 24.25], [6.66, 3.84, 26.15], [5.0, 2.88, 27.14], [5.02, 4.8, 28.13], [5.0, 4.79, 30.04], [3.32, 5.7, 30.25], [3.33, 7.69, 7.38], [3.33, 5.76, 7.61], [3.33, 5.76, 9.56], [3.33, 7.69, 10.56], [5.0, 6.73, 11.54], [5.0, 6.73, 13.45], [3.33, 7.69, 13.79], [5.0, 6.73, 15.61], [3.33, 7.69, 15.95], [3.33, 7.69, 17.86], [5.0, 6.73, 18.85], [5.0, 8.65, 19.84], [5.0, 8.65, 21.75], [5.0, 6.73, 22.09], [6.66, 5.77, 23.91], [5.0, 6.73, 24.25], [5.0, 6.73, 26.16], [3.33, 5.78, 27.16], [3.37, 7.68, 28.17], [3.37, 7.69, 30.12], [1.67, 8.66, 30.3], [1.66, 10.57, 7.38], [1.66, 8.65, 7.61], [1.67, 8.65, 9.56], [1.67, 10.57, 10.56], [3.33, 9.61, 11.54], [3.33, 9.61, 13.45], [1.67, 10.58, 13.79], [3.33, 9.61, 15.61], [1.67, 10.58, 15.95], [1.67, 10.58, 17.86], [3.33, 9.61, 18.85], [3.33, 11.54, 19.84], [3.33, 11.54, 21.75], [3.33, 9.61, 22.09], [5.0, 8.65, 23.91], [3.33, 9.61, 24.25], [3.33, 9.61, 26.16], [1.69, 8.65, 27.17], [1.67, 10.58, 28.15], [1.67, 10.58, 30.08], [6.66, 0.0, 30.32], [4.99, 10.57, 7.38], [4.99, 8.65, 7.61], [5.0, 8.65, 9.56], [5.0, 10.57, 10.56], [0.0, 9.61, 11.54], [6.66, 9.61, 13.45], [5.0, 10.58, 13.79], [6.66, 9.61, 15.61], [5.0, 10.58, 15.95], [5.0, 10.58, 17.86], [6.66, 9.61, 18.85], [6.66, 11.54, 19.84], [6.66, 11.54, 21.75], [6.66, 9.61, 22.09], [1.67, 8.65, 23.91], [0.0, 9.61, 24.25], [0.01, 9.61, 26.16], [5.0, 8.65, 27.15], [5.0, 10.59, 28.12], [5.0, 10.61, 30.04], [3.33, 0.01, 30.3], [0.57, 3.58, 53.06], [2.78, 4.57, 53.13], [2.11, 1.11, 53.2], [5.36, 2.17, 52.51], [3.21, 2.65, 52.4], [1.25, 0.09, 51.14], [1.69, 5.06, 50.8], [5.41, 9.81, 50.06], [5.39, 2.43, 50.37], [3.26, 2.69, 50.17], [2.91, 10.04, 49.99], [3.38, 6.65, 49.8], [6.37, 4.14, 49.61], [6.11, 0.69, 49.41], [0.14, 7.97, 49.18], [2.31, 8.25, 49.06], [1.74, 1.41, 48.64], [4.72, 5.48, 48.02], [4.14, 10.97, 47.85], [0.48, 3.65, 47.22], [0.17, 8.2, 46.99], [2.33, 8.48, 46.87], [2.88, 4.18, 46.67], [2.52, 0.69, 46.44], [5.84, 9.91, 46.31], [6.22, 6.42, 46.08], [5.66, 2.13, 45.88], [3.5, 2.4, 45.76], [3.81, 6.95, 45.53], [0.96, 11.05, 44.76], [1.43, 5.2, 44.7], [5.26, 9.29, 43.93], [5.56, 2.3, 43.71], [3.4, 2.57, 43.59], [2.85, 9.81, 43.39], [3.22, 6.32, 43.16], [6.55, 4.01, 43.03], [6.18, 0.52, 42.79], [0.07, 7.76, 42.6], [2.23, 8.03, 42.48], [1.93, 1.04, 42.25], [4.76, 5.14, 41.48], [4.3, 10.82, 41.42], [0.48, 3.37, 40.66], [0.17, 7.93, 40.43], [2.33, 8.2, 40.31], [2.88, 3.9, 40.11], [2.52, 0.41, 39.88], [5.84, 9.63, 39.75], [6.22, 6.14, 39.52], [5.66, 1.85, 39.32], [3.5, 2.12, 39.2], [3.81, 6.67, 38.97], [0.79, 10.9, 38.34], [1.37, 4.85, 38.15], [5.09, 8.95, 37.52], [5.65, 2.06, 37.12], [3.48, 2.35, 37.0], [2.74, 9.62, 36.88], [3.05, 6.14, 36.59], [0.07, 3.64, 36.35], [6.24, 0.26, 36.18], [6.57, 7.58, 36.09], [2.05, 7.86, 35.89], [2.1, 0.5, 36.1], [5.02, 5.21, 35.4], [4.4, 10.28, 35.1], [6.54, 7.76, 33.87], [2.02, 8.18, 33.78], [5.51, 9.4, 33.1], [5.93, 5.91, 33.1], [3.84, 7.26, 32.34]], "largest_force_eV_per_A": 0.028}, "notes_on_the_results": {"warnings": ["Ag₂SiS₃'s bare levels, and so the dipole, are those of its partly filled plane, and may be far from a real surface's. So may the line-up, where the crystals hardly bond."]}, "run_times": ["structure search with the learned potential PET-MAD and D3 (240 atoms): 588 s on 16 vCPUs (AMD EPYC).", "r²SCAN+rVV10 potentials and edges of a bulk crystal in our DFT code, 2 runs (7 to 24 atoms): 5 to 13 s each on 16 vCPUs (AMD EPYC).", "HSE06 band edges of a bulk crystal in our DFT code (7 atoms): 17 s on 16 vCPUs (AMD EPYC).", "HSE06 band edges of a bulk crystal in our DFT code (24 atoms): 30 s on 60 vCPUs (AMD EPYC).", "r²SCAN+rVV10 relaxation of a slab in our DFT code, 3 runs (72 to 240 atoms): 86 to 1,280 s each on 16 vCPUs (AMD EPYC).", "r²SCAN+rVV10 single point of a slab in our DFT code, 3 runs (72 to 240 atoms): 26 to 310 s each on 16 vCPUs (AMD EPYC)."]}